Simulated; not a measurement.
{"capacitor": "A film of polar (Pca2₁) Hf₀.₅Zr₀.₅O₂ (111), 6 cation planes thick, at the polar bulk's lattice, between Rh(111) electrodes, polarised upwards, with one O vacancy in the outermost layer at the bottom face", "model": "It's a periodic stack at 0 K, which starts as one domain with abrupt, coherent interfaces, though the search may move their outermost anions. One slab of the electrode joins the film's top to the next image's bottom, which shorts the capacitor. The cell's area is 45.3 Å², each plane has 4 of the film's cations, and the electrodes are strained onto it. The alloy is one ordered arrangement, with the same composition in every layer, so its gap can differ from a random alloy's. Unless a change is named, the film starts stoichiometric, with each face ending in a whole plane of O, one for each outermost cation. Its polar axis is at about 55° to its normal. Polarisation is counted from the cubic fluorite's, with every O kept between its two planes of cations.", "method": "Plane-wave PAW DFT in VASP 6.6.1 at 520 eV, with 4 irreducible k-points, Gaussian smearing of 0.15 eV and no spin. For each face the learned potential PET-MAD proposed structures, from a basin-hopping search of the registry and the outermost atoms' places, at one orientation of the electrode. Where it found several low ones, they were ranked by three DFT steps each, in a film of 4 cation planes whose middle was held as in the bulk. The whole stack's atoms and its third cell vector were then relaxed in r²SCAN+rVV10, with PET-MAD proposing the steps. Every other method is a single point on that structure. In that relaxed stack PET-MAD tried 8 anions to take. After three DFT steps its best starts had 0.00 eV, 0.04 eV, 1.39 eV (from the unrelaxed site) and 0.00 eV over the one that was relaxed in r²SCAN+rVV10, as a neutral cell. The defect repeats every 45 Å² (2.2×10¹⁴ cm⁻²), with its nearest image 7.1 Å away. A defect can trade electrons with the electrodes, and a charged one is then a sheet of charge, which can cost more than a dilute one would. The O goes to O₂ at 0 K, with no zero-point energy or correction of the molecule's binding. Where atoms took each other's sites, the defect is given where it ended. The emptied site is carried with the cation planes beside it. The bands' shifts are those of the electrostatic potential at the cations. A barrier is the distance from the Fermi level to the film's band edge, extrapolated to its outermost cations along the straight line of the electrostatic potential at its middle's atoms, whose slope is the field. In a polar (001) fluorite that line is fitted with a tail from each face, which falls to 31% a plane, so its field is the one that the middle would have without the faces' distortions. r²SCAN+rVV10's edges are those of a crystal that repeats the film's middle, on a Γ-centred mesh and without spin–orbit coupling. A layer's offset is null where it lacks a fifth or more of the bulk's anions. The outermost layer has the O on both sides of the outermost cations.", "known_errors": "These energies have no measured values to be checked against. Faces of nearly the same energy can have very different barriers, and the search can miss a lower one. Between HfO₂, Hf₀.₅Zr₀.₅O₂ and ZrO₂ on one electrode, beyond the usual shift between those films, 30% of the barriers differed by over 0.25 eV (14% of their mean), and the worst by 2.5 eV, which can reverse the change on switching. So such a difference may come from the face that was found, and not from the film or electrode.", "numerical_checks": "The relaxation took 4 DFT points, and left a largest force of 0.016 eV/Å. A single point with spin ended with no moment over 0.05 µB.", "the_film's_bulk": {"lattice": "stress-free", "atoms_in_its_cell": 12, "that_cell's_r²SCAN+rVV10_edges_A": [5.245, 5.035, 5.057], "angles_deg": [90.0, 90.0, 90.0], "gaps_eV": {"r²SCAN+rVV10": 4.59, "PBEsol": 4.03, "LDA": 3.97, "RPBE": 4.14, "TASK": 5.33, "HSE06": 5.75}, "the_polar_phase's_r²SCAN+rVV10_polarisation_across_the_film_uC_per_cm2": 31.9, "its_PBEsol_optical_permittivity": 5.31}, "the_electrodes": {"crystal": "fcc Rh", "face": "Rh(111)", "r²SCAN+rVV10_bulk_a_b_c_A": [3.795, 3.795, 3.795], "principal_strains_to_fit_the_film_percent": [3.2, 0.5], "atomic_planes": 5, "atoms_in_its_first_plane": {"Rh": 7}}, "energy_to_make_it_eV": {"r²SCAN+rVV10": 3.2, "PBEsol": 2.84, "LDA": 3.19, "RPBE": 2.59, "the_methods_agree_in_sign": "yes", "PBEsol_on_a_finer_k-mesh": 2.8}, "without_the_defect": {"outcome": "It stays polar, with 105% of the bulk's polarisation across its middle.", "r²SCAN+rVV10_barriers_at_the_bottom_and_top_eV": {"for_electrons": [2.06, 2.16], "for_holes": [2.53, 2.43]}, "r²SCAN+rVV10_upward_field_MV_per_cm": 0.7}, "r²SCAN+rVV10_surroundings": {"the_emptied_site": {"height_above_the_bottom_cation_plane_A": -0.97, "its_nearest_atoms_before_A": "Rh 1.97; Hf 2.05; Zr 2.06; O 2.48; O 2.56; O 2.64; O 2.78; O 2.90", "and_after_A": "Rh 1.66; Hf 2.07; Zr 2.14; O 2.22; O 2.49; O 2.52; O 2.85; Rh 2.91"}, "electrons_that_the_electrode's_own_atoms_gain_at_the_bottom_and_top_by_Bader": [0.88, 0.02], "cation_planes_from_the_bottom": {"height_A": [0.0, 2.96, 5.92, 8.86, 11.81, 14.75], "cations'_offset_above_their_layer's_anions_A": [0.13, 0.17, 0.18, 0.18, 0.18, 0.24], "that_offset_in_the_bulk_A": [0.17, 0.17, 0.17, 0.17, 0.17, 0.17], "states_at_the_Fermi_level_per_eV_and_cation": [0.068, 0.0038, 0.00019, 0.00024, 0.0044, 0.08], "cations'_mean_Bader_charge_e": [2.52, 2.67, 2.67, 2.67, 2.67, 2.54], "that_offset_without_the_defect_A": [0.14, 0.18, 0.18, 0.18, 0.17, 0.23], "the_defect's_shift_of_the_bands_against_the_Fermi_level_eV": [-0.08, -0.19, -0.15, -0.09, -0.05, -0.02]}}, "r²SCAN+rVV10_structure": {"formula": "O47Hf12Zr12Rh35", "cell_A": [[-3.486, 6.227, 0.0], [-7.27, 0.0, 0.0], [1.464, -2.749, 28.803]], "only_these_atoms_are_printed": "those within 4.5 Å of the defect", "the_emptied_site_x_y_z_A": [-7.78, 4.4, -0.97], "atoms_x_y_z_A": "Rh -6.69 5.95 -4.85; Rh -7.31 3.28 -4.83; Rh -9.31 5.10 -4.77; Rh -5.72 3.03 -2.75; Rh -3.68 1.22 -2.74; Rh -8.34 2.11 -2.67; Rh -3.12 3.92 -2.66; Rh -6.20 0.40 -2.64; Rh -5.21 5.61 -2.63; Rh -7.76 4.77 -2.59; O -1.15 1.51 -0.70; O -3.33 4.13 -0.60; O -5.68 1.13 -0.57; O -5.50 5.26 -0.31; Zr -3.77 0.06 -0.11; Hf -3.50 6.13 -0.10; Zr -5.19 3.13 -0.01; Hf -8.97 3.18 0.21; O -3.46 1.97 0.59; O -8.82 5.26 0.80; O -6.99 3.04 0.96; O -4.60 3.69 2.02; O -6.76 6.23 2.15; O -1.86 3.19 2.30; Zr -8.63 5.27 2.98"}, "run_times": ["r²SCAN+rVV10 relaxation of the film's bulk crystal in VASP (12 atoms): 830 s on 32 vCPUs (AMD EPYC).", "r²SCAN+rVV10, PBEsol, LDA, RPBE, TASK band edges of the film's bulk crystal in VASP (12 atoms): 117 s on 32 vCPUs (AMD EPYC).", "HSE06 band edges of the film's bulk crystal in VASP (12 atoms): 3,415 s on 32 vCPUs (AMD EPYC).", "r²SCAN+rVV10 Berry phases and PBEsol optical permittivity of the film's bulk crystal in VASP (12 atoms): 938 s on 32 vCPUs (AMD EPYC).", "r²SCAN+rVV10 relaxation of an electrode's bulk crystal in VASP (4 atoms): 387 s on 16 vCPUs (AMD EPYC).", "r²SCAN+rVV10 relaxation and single points of a molecule in VASP (2 atoms): 313 s on 16 vCPUs (AMD EPYC).", "search for an interface's structure with the learned potential PET-MAD, 2 runs (71 atoms): 302 to 363 s each on 32 vCPUs (AMD EPYC).", "first relaxation of a capacitor with the learned potential PET-MAD, 7 runs (83 to 107 atoms): 12 to 28 s each on 8 vCPUs (AMD EPYC, Intel Xeon).", "r²SCAN+rVV10 relaxation of a capacitor in VASP, with steps from PET-MAD, 11 runs (83 to 107 atoms): 942 to 3,098 s each on 32 vCPUs (AMD EPYC, Intel Xeon).", "search for a defect's site with the learned potential PET-MAD, 2 runs (107 atoms): 93 to 95 s each on 32 vCPUs (AMD EPYC, Intel Xeon).", "r²SCAN+rVV10 single point of a capacitor in VASP, with Bader charges by critic2, 2 runs (106 to 107 atoms): 720 to 820 s each on 32 vCPUs (AMD EPYC, Intel Xeon).", "PBEsol, LDA, RPBE single points of a capacitor in VASP, 2 runs (106 to 107 atoms): 686 to 1,217 s each on 32 vCPUs (AMD EPYC).", "PBEsol single point of a capacitor in VASP, 2 runs (106 to 107 atoms): 571 to 820 s each on 32 vCPUs (AMD EPYC, Intel Xeon).", "r²SCAN+rVV10 single point of a capacitor with spin in VASP, 2 runs (106 to 107 atoms): 2,122 to 2,887 s each on 32 vCPUs (AMD EPYC, Intel Xeon).", "TASK single point of a capacitor in VASP (107 atoms): 729 s on 32 vCPUs (Intel Xeon).", "r²SCAN+rVV10 band edges and Berry phase of a crystal that repeats the film's middle in VASP (12 atoms): 97 s on 32 vCPUs (AMD EPYC)."]}